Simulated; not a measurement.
{"property": "nucleation of a metal on a surface: a small cluster, flat against heaped", "metal": "Ir", "atoms": 3, "substrate": "α-cristobalite SiO₂(101) with 4.9 single silanols per nm²", "series": ["Ir clusters on α-cristobalite SiO₂(101) with 4.9 single silanols per nm², by the number of atoms", "Clusters of 3 atoms on α-cristobalite SiO₂(101) with 4.9 single silanols per nm², by the metal", "Clusters of 3 Ir atoms, by the substrate"], "slab": "The slab was cut from the bulk crystal, with two sheets of tetrahedra. Its lowest layers are held at the bulk's places, and their cut bonds are capped with H. Its top was annealed with the learned potential PET-MAD-S 1.6, and r²SCAN+rVV10 then chose among several forms. Its cell has 112 atoms.", "method": "Plane-wave PAW DFT, with a dipole correction, a 2×2 k-mesh and 0.03 eV of Gaussian smearing, from which the energies are extrapolated to none. r²SCAN+rVV10 (cutoff 570 eV) chose the structures. PBEsol (510 eV) and rev-vdW-DF2 (510 eV) relaxed those again wherever they give a value, with no wider search. All are on r²SCAN+rVV10's lattice. In the DFT code each final energy had a search for lower electronic states with collinear spins, which doesn't try every magnetic order. There is no spin–orbit, zero-point or thermal term, and no vibrations were calculated. The free atom is in each method's lowest state, which needn't be the real atom's.", "search": "The learned potentials PET-MAD-S v1.6.0 and PET-OMat-S v1.0.0 (with D3) and a third one relaxed 390 random, grown and altered starts, and any that split or came within 4.3 Å of its periodic image was dropped. r²SCAN+rVV10 at 450 eV on a 1×1 k-mesh shifted off Γ began to relax 20 of their low structures, and went on with 8, of which 5 had the full settings. A potential also chose some of the relaxations' steps, but every structure here ends on DFT's own forces (at most 0.06 eV/Å, or 0.08 in the other relaxed methods).", "definitions": "A cluster is heaped if an atom sits on top of others, or stands over 1.2 Å above one and clearly further from the slab, so an upright one counts. Any other is called flat, and can be tilted, puckered or even three-dimensional. Either may be a saddle. One under which a bond of the slab has parted counts apart, as reacted. Reactions, alloying and defects weren't searched for. But for their difference, the energies are of the lower of flat and heaped, and a positive binding is a gain.", "known_errors": "This method missed our own marks against measurements. In r²SCAN+rVV10, dimers' binding on metals had a median error of 47% (0.09 eV; always guessing the measured median gives 34%), too strong in 6 of 14, with the right sign in 10 of 11 changes over 0.1 eV. Lone atoms' binding, nearly all on metals, had a median error of 26% (0.53 eV; always guessing the measured median gives 15%), too strong in 21 of 26, with the right sign in 48 of 62 changes over 0.1 eV. Whether the flat cluster of six is the lower gave the observed wetting in 50 of 59 pairs, and wrongly said 'wets' in 9 and 'does not wet' in 0, while guessing that metals alone are wetted gets 50. No nitride, silica or passivated face was among these. A search of twice the effort from another seed, on 25 random pairs of this sort, ended over 0.1 eV lower for 8 of 129 structures and as much higher for 1 (by at most 1.2 eV, or 11% of that one's binding against free atoms). It found 6 forms that the first hadn't, and missed 3. With a denser mesh (and a metal one layer thicker) or a wider sheet, the binding per atom of 12 clusters of four against free atoms moved by at most 0.09 eV (2%). Heaped less flat moved by at most 0.11 eV (10% of its mean size), but for one case whose new search missed the lowest heap, by 2.0 eV.", "doubts": ["Some of these results are doubtful; see the notes after them."], "energies_eV": {"heaped less flat, for the whole cluster (positive if flat is lower)": {"r²SCAN+rVV10": -0.28, "PBEsol": -0.19, "rev-vdW-DF2": -0.32}, "binding per atom, against lone adatoms": {"r²SCAN+rVV10": 2.17, "PBEsol": 1.98, "rev-vdW-DF2": 2.17}, "binding of the last atom, against a lone adatom": {"r²SCAN+rVV10": 3.43, "PBEsol": 3.38, "rev-vdW-DF2": 3.39}, "energy per atom over the bulk metal": {"r²SCAN+rVV10": 4.1, "PBEsol": 4.28, "rev-vdW-DF2": 4.01}, "binding per atom, against free atoms": {"r²SCAN+rVV10": 3.48, "PBEsol": 4.09, "rev-vdW-DF2": 3.69}}, "agreement_on_the_sign": {"heaped less flat, for the whole cluster (positive if flat is lower)": "all 3 methods agree", "binding per atom, against lone adatoms": "all 3 methods agree"}, "reacted_over_the_lowest_intact_in_r²SCAN+rVV10_eV": -0.43, "structures_in_r²SCAN+rVV10": {"surface_cell_ang": [[12.86, 0.0], [-2.05, 12.69]], "flat": {"shape": "planar", "raised_atoms": 0, "distances_between_neighbours_ang": [2.34, 2.36, 2.37], "each_atom's_nearest_in_the_slab_ang": ["O 2.18", "O 2.18", "O 2.31"], "heights_over_the_clean_slab's_highest_atom_but_H_ang": [1.08, 1.12, 0.98], "largest_move_of_a_slab_atom_but_H_ang": 0.75, "bader_charge_e": 0.0, "atoms'_Hirshfeld_moments_muB": [1.0, 0.8, 1.1], "moment_of_the_cell_muB": 3.0, "highest_filled_and_lowest_empty_level_on_the_mesh_from_the_vacuum_eV": [-4.13, -3.24], "binding_within_the_cluster_lifted_off_and_frozen_eV": 8.1, "binding_of_that_frozen_cluster_to_the_slab_eV": 2.07, "distance_to_its_periodic_image_ang": 10.7, "atoms_from_its_middle_ang": ["Ir -1.33 0.26 0.02", "Ir 0.43 -1.29 0.06", "Ir 0.89 1.03 -0.08"], "nearest_slab_atoms_ang": ["O 0.62 -3.21 -0.97", "O -3.29 0.71 -0.83", "O 2.11 2.70 -1.11", "Si 0.67 -2.17 -2.29", "H -4.12 0.29 -0.58", "H 2.92 3.04 -0.70", "O 2.09 -1.39 -2.47", "H 0.62 -4.18 -1.00", "O -0.62 -1.35 -2.85", "Si -3.05 1.15 -2.42", "O -1.85 2.20 -2.40", "Si 2.18 2.41 -2.75", "H -2.41 -2.67 -0.97"]}, "heaped": {"shape": "planar", "raised_atoms": 1, "distances_between_neighbours_ang": [2.35, 2.36, 2.36], "each_atom's_nearest_in_the_slab_ang": ["O 2.25", "H 2.37", "O 2.18, H 2.49"], "heights_over_the_clean_slab's_highest_atom_but_H_ang": [0.64, 2.38, 0.99], "largest_move_of_a_slab_atom_but_H_ang": 0.35, "bader_charge_e": 0.02, "atoms'_Hirshfeld_moments_muB": [0.9, 1.2, 0.9], "moment_of_the_cell_muB": 3.0, "highest_filled_and_lowest_empty_level_on_the_mesh_from_the_vacuum_eV": [-4.46, -3.54], "binding_within_the_cluster_lifted_off_and_frozen_eV": 8.1, "binding_of_that_frozen_cluster_to_the_slab_eV": 2.34, "distance_to_its_periodic_image_ang": 10.6, "atoms_from_its_middle_ang": ["Ir -0.92 -0.72 -0.70", "Ir -0.40 0.77 1.05", "Ir 1.32 -0.05 -0.35"], "nearest_slab_atoms_ang": ["O 2.95 -0.75 -1.61", "O -1.41 -1.70 -2.67", "H -0.80 2.02 -0.92", "H 1.85 2.29 -1.02", "H 3.89 -0.61 -1.36", "Si -0.31 -0.97 -3.67", "O -0.19 0.62 -3.51", "H -2.17 -3.73 -0.76", "O -2.90 -3.31 -1.22", "O 2.58 2.90 -1.22", "O -0.85 2.60 -1.73", "Si 2.68 -1.31 -3.16", "Si -2.68 -2.76 -2.73"]}, "reacted": {"shape": "planar", "distances_between_neighbours_ang": [2.28, 2.4, 2.48], "each_atom's_nearest_in_the_slab_ang": ["H 1.53, O 1.93", "O 2.14", "H 2.77"], "heights_over_the_clean_slab's_highest_atom_but_H_ang": [1.52, 1.59, 3.47], "slab_bonds_parted": {"H–O": 1}, "largest_move_of_a_slab_atom_but_H_ang": 0.54, "bader_charge_e": 0.49, "atoms'_Hirshfeld_moments_muB": [0.4, 0.8, 1.7], "moment_of_the_cell_muB": 3.0, "highest_filled_and_lowest_empty_level_on_the_mesh_from_the_vacuum_eV": [-4.43, -3.56], "distance_to_its_periodic_image_ang": 10.4, "atoms_from_its_middle_ang": ["Ir 1.25 0.22 -0.67", "Ir -1.22 0.12 -0.60", "Ir -0.03 -0.34 1.28"], "nearest_slab_atoms_ang": ["H 1.48 -1.28 -0.85", "O 2.35 1.11 -1.99", "O -1.80 0.76 -2.56", "H -1.78 1.73 -2.54", "Si 2.38 1.69 -3.47"]}}, "lone_adatom": {"binding_against_the_free_atom_eV": {"r²SCAN+rVV10": 1.31, "PBEsol": 2.11, "rev-vdW-DF2": 1.53}, "in_r²SCAN+rVV10": {"each_atom's_nearest_in_the_slab_ang": ["H 2.03, O 2.08, O 2.15"], "heights_over_the_clean_slab's_highest_atom_but_H_ang": [-0.08], "largest_move_of_a_slab_atom_but_H_ang": 0.75, "bader_charge_e": 0.01, "atoms'_Hirshfeld_moments_muB": [0.9], "moment_of_the_cell_muB": 1.0, "highest_filled_and_lowest_empty_level_on_the_mesh_from_the_vacuum_eV": [-4.35, -3.08]}}, "free_atom's_unpaired_electrons": {"r²SCAN+rVV10": 3.0, "PBEsol": 3.0, "rev-vdW-DF2": 3.0, "HSE06+D3(BJ)": 3.0}, "bulk_metal_cohesive_energy_eV": {"r²SCAN+rVV10": 7.58, "PBEsol": 8.38, "rev-vdW-DF2": 7.71}, "clean_slab_in_r²SCAN+rVV10": {"band_edges_from_the_vacuum_on_a_2x2_mesh_through_Gamma_eV": [-8.31, -1.59]}, "other_runs": "Those of the lone adatom, the clean slab and the other references are in this pair's record of two atoms, and each smaller cluster's in its own.", "notes_on_the_results": {"doubts": ["Under the lone adatom, a slab atom over 4.5 Å away moved by 1.3 Å, so its energy may include a change of the surface itself.", "Under the flat cluster, a slab atom over 4.5 Å away moved by 1.5 Å, so its energy may include a change of the surface itself.", "With 1, 2 and 3 Ir a reacted structure lies lower in r²SCAN+rVV10, so the intact ones that the energies use are only metastable."]}, "run_times": ["relaxations with a learned potential, and not DFT, 4 runs (115 atoms): 1 to 26 s each on one shared H100.", "search for a cluster's structures on the learned potential PET-MAD-S v1.6.0 (115 atoms): 908 s on 8 vCPUs (AMD EPYC).", "search for a cluster's structures on the learned potential PET-OMat-S v1.0.0 (115 atoms): 1,391 s on 8 vCPUs (AMD EPYC).", "r²SCAN+rVV10 points of a first look at a cluster, in the DFT code, 8 runs (115 atoms): 153 to 423 s each on 8 vCPUs (AMD EPYC).", "r²SCAN+rVV10 points of a first look at a cluster (first steps chosen on PET-MAD-S v1.6.0, corrected to them), in the DFT code, 4 runs (115 atoms): 243 to 440 s each on 8 vCPUs (AMD EPYC).", "r²SCAN+rVV10 points of a first look at a cluster (first steps chosen on PET-OMat-S v1.0.0, corrected to them), in the DFT code, 8 runs (115 atoms): 141 to 294 s each on 8 vCPUs (AMD EPYC).", "r²SCAN+rVV10 points that relax a cluster, in the DFT code, 3 runs (115 atoms): 158 to 255 s each on 8 vCPUs (AMD EPYC).", "r²SCAN+rVV10 points that relax a cluster (first steps chosen on PET-MAD-S v1.6.0, corrected to them), in the DFT code, 3 runs (115 atoms): 391 to 517 s each on 8 vCPUs (AMD EPYC).", "r²SCAN+rVV10 points that relax a cluster (first steps chosen on PET-OMat-S v1.0.0, corrected to them), in the DFT code, 2 runs (115 atoms): 188 to 473 s each on 8 vCPUs (AMD EPYC).", "r²SCAN+rVV10 points that relax a cluster, with the search for lower states, in the DFT code, 3 runs (115 atoms): 493 to 793 s each on 16 vCPUs (AMD EPYC).", "r²SCAN+rVV10 points that relax a cluster, with the search for lower states (first steps chosen on PET-MAD-S v1.6.0, corrected to them), in the DFT code, 2 runs (115 atoms): 736 to 755 s each on 16 vCPUs (AMD EPYC).", "PBEsol points that relax a cluster, with the search for lower states, in the DFT code, 2 runs (115 atoms): 399 to 465 s each on 16 vCPUs (AMD EPYC).", "rev-vdW-DF2 points that relax a cluster, with the search for lower states, in the DFT code, 2 runs (115 atoms): 401 to 462 s each on 16 vCPUs (AMD EPYC).", "r²SCAN+rVV10 single points of a cluster lifted off its slab, with the search for lower states, in the DFT code, 2 runs (3 atoms): 238 to 240 s each on 8 vCPUs (AMD EPYC)."]}